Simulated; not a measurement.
{"film": "amorphous Ga–Zn oxide (Ga:Zn = 5:1)", "defect": "one added F", "series": "Added F atoms in amorphous Ga–Zn oxide (Ga:Zn = 5:1), from site to site", "method": "Plane-wave PAW DFT in our DFT code, at the one k-point (¼, ¼, ¼) and at the film's own fixed lattice. r²SCAN found the structures, with the middle of a smooth cutoff at 330 eV in the searches and then at 540 eV. HSE06, DD-PBE0 and HISS are single points at those structures, at 510 eV. DD-PBE0 has 1/ε∞ = 0.309 of exact exchange, by the film's calculated ε∞, and HISS is a double range-separated hybrid. An even number of electrons was relaxed without spin, and then tested for a lower magnetic state in r²SCAN, but not in the hybrids. \"HSE06, relaxed\" is no single point, but has each structure converged again in HSE06. At each charge DFT relaxed starting structures about the site. Where a first round of those gave a form of the wanted sort, with an even number of electrons, a learned potential proposed more. The lowest form of that sort was taken, which needn't be the lowest in the cell. Where hops were searched, it then settled, step by step, into any lower minimum that it reaches with its charge kept, either over less than 0.2 eV or, if that minimum is no hop away, by a way no higher than its lowest hop. The film wasn't annealed about it. Only the ion F⁻ was searched, between the film's atoms or in the place of an O that it pushes out. The first starts lay within about 3.5 Å of the chosen O, and were followed wherever they relaxed to. A hop moves the defect by over 1.5 Å, or changes which anions are bonded to each other. It keeps its charge all the way, and in r²SCAN has a barrier back of at least 0.15 eV. Ways on which the charge leaves for a band weren't aimed at, and don't count. A move of under 2.5 Å counts only if the ion both loses a metal and gains one. Changing places with an O was hardly searched. A hop may only cross the void that it's in, and leaving that can take several times as much, so the lowest doesn't show how mobile it is. A hop's barrier is r²SCAN's highest saddle over the start, with no zero-point energy or correction for images. Where it has several, those within 0.1 eV of that one were tested too, and some lower ones, as where its prefactor is large. Its rate adds the waiting time over any of them that lengthens the wait by a quarter or more in some method. An untested one may still be the slowest. A rate is along that one way, and counts no time in any minimum but the start. A hop's end may fall further. A single hop may be undone, so these aren't the activation energies of diffusion. Climbing-image nudged elastic bands (NEBs) ran towards the likeliest neighbouring minima. A saddle was sought at each hump, and any that converged was relaxed down both sides, until saddles, or NEBs with no hump, joined the two ends, or a few rounds had run. The lowest hops found are given, with each sort of end in turn. Rates are from harmonic transition-state theory with quantum modes and no thermal expansion, times Skodje and Truhlar's tunnelling factor for a parabolic barrier. A prefactor is one saddle's rate divided by exp(−barrier/kT), so it includes the zero-point energy, which the barrier leaves out. Every method's rate has r²SCAN's prefactor, in which any other mode within 15 cm⁻¹ of zero counts as 15. The modes are the whole cell's, at the lower cutoff. Structures and charges are r²SCAN's. A way that was still unjoined after a few rounds of NEBs was dropped, unless those put it under every joined hop, in which case more were run. In, Ga and Zn count as bonded to O, F or N within 2.65, 2.35 and 2.5 Å, and to Cl within 0.35 more. Two anions are bonded within 2.1 Å, or 2.3 with Cl. A metal's count of O leaves out an added O₂. Its bond to O is broken or made if it passes that length by 0.15 Å on both sides.", "film's_making": "The film is modelled by 8 cubic, periodic and stoichiometric cells of 174 atoms, with no surface and no hydrogen of their own. A learned potential cooled each from a melt, at 10 K/ps from 1,900 to 700 K, at no pressure. r²SCAN relaxed the cells to zero pressure, though a cube keeps a shear stress of about 1 GPa, and aged them: it put a vacancy (neutral, and +2) or a proton at each O, or a hydride beside each metal atom, relaxed, undid that and relaxed again, and kept any form that was over 0.04 eV lower with no O–O or metal–metal bond. A wider search can still find lower ones. A sputtered or ALD film isn't made so, and its structure may differ.", "known_errors": "At 14 sites of seven such defects in two compositions, r²SCAN's search was repeated with about twice the starts and paths. Two, of F and Cl in an O's place, found lower starts and hadn't ended. Of the others' 14 lowest barriers, eight stayed within 0.05 eV, and six fell, by 3 to 23%, so a lower hop is often missed. Converged again in cells four times as large, in r²SCAN at the lower cutoff, 13 barriers moved by 0.06 eV (root mean square; 4% of their mean), and one of them by about 20%. Another, which moves 26 atoms, didn't converge there. At the same structures, 94 r²SCAN barriers, none of them O₂'s, differed in VASP by 0.05 eV (root mean square; 4% of their mean), and the oxide ion's by 9%. Against the RPA at the same structures, 131 barriers of F, Cl, N₂ and the oxide ion differed by 8% in r²SCAN, 4% in HSE06, 5% in DD-PBE0 and 14% in HISS (root mean squares, over their mean of 1.3 eV). These defects' prefactors weren't tested, and nor was the harmonic approximation.", "lab_check": "We know of no measured barrier or rate that is surely this defect's, so these values are unchecked.", "cell": {"atoms": "Ga60 Zn12 O102", "side_Å": 12.83, "film's_density_g/cm³": 5.2}, "site": "cell 3, site 162, an O that was chosen at random, apart from its cell's others", "charges": [{"charge": "−1", "start": {"it_is": "a fluoride ion", "its_anions": [{"atom": "F", "its_metals_(and_how_many_O_each_has)": "Ga at 2.08 Å (5 O), Ga at 2.13 Å (5 O)", "Bader_charge_e": -0.81}]}, "search": "21 relaxations at neighbouring places, 30 NEBs and 23 saddles, some of which may be the same", "hops": [{"hop": "F moves to another place", "its_move_Å": 3.85, "its_metals": {"kept": "none", "lost": "Ga2", "gained": "GaZn"}, "saddles_on_the_way": 1, "film's_change": {"furthest_move": "F by 3.85 Å", "move_over_0.5_Å": "1 F and 1 Zn", "bonds_broken": "1 Zn–O"}, "saddle": {"its_unstable_mode_moves_most": "F", "its_anions": [{"atom": "F", "its_metals_(and_how_many_O_each_has)": "Zn at 2.02 Å (4 O), Ga at 2.05 Å (4 O)", "Bader_charge_e": -0.79}], "atoms_within_3.5_Å_of_the_moving_F_xyz": "F 0.00 0.00 0.00; Zn -0.83 -1.24 -1.36; Ga 0.43 1.60 -1.21; O 0.09 0.22 -2.37; O 0.23 2.41 0.48; O -0.68 -0.36 2.56; Ga 1.58 1.82 1.58; O 2.70 0.36 1.21; O -0.19 -2.86 1.03; O -2.51 -1.91 -0.35; O 0.56 -2.63 -1.72; O 2.36 1.91 -1.07; Ga 0.30 -1.92 2.57", "imaginary_wavenumber_cm⁻¹": 68}, "end": {"it_is": "a fluoride ion", "its_anions": [{"atom": "F", "its_metals_(and_how_many_O_each_has)": "Ga at 2.00 Å (4 O), Zn at 2.05 Å (3 O)", "Bader_charge_e": -0.79}]}, "end_over_the_start_eV": {"r²SCAN": 0.81, "HSE06": 0.79, "DD-PBE0": 0.79, "HISS": 0.75, "HSE06, relaxed": 0.79}, "barrier_eV": {"r²SCAN": 1.09, "HSE06": 1.07, "DD-PBE0": 1.08, "HISS": 1.09, "HSE06, relaxed": 1.08}, "barrier's_range_across_methods": {"eV": 0.02, "percent_of_their_mean": 2}, "zero-point_change_eV": 0.01, "rates": {"100 °C": {"prefactor_THz": 1.2, "log10_of_the_rate_per_second": {"r²SCAN": -2.7, "HSE06": -2.4, "DD-PBE0": -2.5, "HISS": -2.6, "HSE06, relaxed": -2.5}, "range_in_decades": 0.3}, "250 °C": {"prefactor_THz": 1.2, "log10_of_the_rate_per_second": {"r²SCAN": 1.6, "HSE06": 1.8, "DD-PBE0": 1.7, "HISS": 1.6, "HSE06, relaxed": 1.7}, "range_in_decades": 0.2}, "400 °C": {"prefactor_THz": 1.2, "log10_of_the_rate_per_second": {"r²SCAN": 3.9, "HSE06": 4.1, "DD-PBE0": 4.0, "HISS": 4.0, "HSE06, relaxed": 4.0}, "range_in_decades": 0.2}}}, {"hop": "F moves to another place", "its_move_Å": 2.06, "its_metals": {"kept": "none", "lost": "Ga2", "gained": "GaZn"}, "saddles_on_the_way": 1, "film's_change": {"furthest_move": "F by 2.06 Å", "move_over_0.5_Å": "1 F, 2 O and 1 Ga", "bonds_broken": "1 Ga–O and 1 Zn–O", "bonds_made": "3 Ga–O and 1 Zn–O"}, "saddle": {"its_unstable_mode_moves_most": "F", "its_anions": [{"atom": "F", "its_metals_(and_how_many_O_each_has)": "Zn at 2.11 Å (4 O), Ga at 2.13 Å (5 O)", "Bader_charge_e": -0.81}], "atoms_within_3.5_Å_of_the_moving_F_xyz": "F 0.00 0.00 0.00; Zn 0.56 1.52 -1.35; Ga -2.03 0.62 0.15; Ga -0.91 -1.20 -1.81; O -2.14 -1.36 0.12; O -1.87 0.49 -1.79; Zn 1.10 -2.27 0.80; O -1.19 2.36 -0.28; O 2.53 -0.92 0.47; O 0.16 -2.58 -1.01; O 1.92 2.12 0.01; Ga 2.67 0.79 1.06; O 2.06 0.19 -2.15; Ga -1.88 -1.55 2.04; O -2.63 0.41 1.92; O -0.38 -2.80 1.99; O -0.35 2.47 2.39", "imaginary_wavenumber_cm⁻¹": 127}, "end": {"it_is": "a fluoride ion", "its_anions": [{"atom": "F", "its_metals_(and_how_many_O_each_has)": "Ga at 1.92 Å (5 O), Zn at 1.97 Å (3 O)", "Bader_charge_e": -0.79}]}, "end_over_the_start_eV": {"r²SCAN": 1.02, "HSE06": 1.07, "DD-PBE0": 1.1, "HISS": 1.19, "HSE06, relaxed": 1.07}, "barrier_eV": {"r²SCAN": 1.3, "HSE06": 1.38, "DD-PBE0": 1.43, "HISS": 1.55, "HSE06, relaxed": 1.38}, "barrier's_range_across_methods": {"eV": 0.25, "percent_of_their_mean": 18}, "zero-point_change_eV": -0.06, "rates": {"100 °C": {"prefactor_THz": 66.0, "log10_of_the_rate_per_second": {"r²SCAN": -3.7, "HSE06": -4.8, "DD-PBE0": -5.4, "HISS": -7.1, "HSE06, relaxed": -4.8}, "range_in_decades": 3.3}, "250 °C": {"prefactor_THz": 50.0, "log10_of_the_rate_per_second": {"r²SCAN": 1.2, "HSE06": 0.4, "DD-PBE0": 0.0, "HISS": -1.2, "HSE06, relaxed": 0.4}, "range_in_decades": 2.4}, "400 °C": {"prefactor_THz": 45.0, "log10_of_the_rate_per_second": {"r²SCAN": 3.9, "HSE06": 3.3, "DD-PBE0": 3.0, "HISS": 2.1, "HSE06, relaxed": 3.3}, "range_in_decades": 1.8}}}], "barriers_of_the_other_hops_that_were_found,_in_r²SCAN_at_the_lower_cutoff_eV": [1.83, 1.98, 2.18, 2.42]}], "note_on_the_runs": "A run of rough relaxations has up to four, with the time of all and the steps of the longest.", "run_times": ["rough r²SCAN relaxations of a search, in our DFT code, 6 runs (175 atoms): 245 to 1,680 s each on 4 vCPUs (AMD EPYC, Intel Xeon).", "rough r²SCAN bands, with their saddles and descents, in our DFT code, 30 runs (175 atoms): 220 to 6,551 s each on 4 vCPUs (AMD EPYC, Intel Xeon).", "r²SCAN saddle search and single point, in our DFT code, 2 runs (175 atoms): 206 to 213 s each on 8 vCPUs (AMD EPYC).", "single points in HSE06, DD-PBE0, HISS, with the search for lower states, in our DFT code, 4 runs (175 atoms): 38 to 57 s each on one H100.", "HSE06 saddle search and single point, in our DFT code, 2 runs (175 atoms): 24 s each on one H100.", "r²SCAN relaxation and single point, in our DFT code, 2 runs (175 atoms): 169 to 171 s each on 8 vCPUs (AMD EPYC).", "HSE06 relaxation and single point, in our DFT code, 2 runs (175 atoms): 28 to 30 s each on one H100.", "the whole cell's rough r²SCAN force constants, by finite differences, in our DFT code, 3 runs (175 atoms): 225 to 255 s each on one H100."]}